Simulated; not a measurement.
{"formula": "FrRb2Sb", "space_group": "Fm-3m", "property": "orbital make-up of the electronic states", "method": {"name": "r²SCAN+rVV10, with Löwdin's projections of the states", "program": "our DFT code", "known_error": "In our tests on 61 crystals, our DFT code and VASP agreed within 0.05 eV on a centre and 1 point on a share nine times in ten, but another choice of orbitals often changes a share by 10 to 60% of itself, and typically moves a centre by 0.1 eV, or by 0.3 for an early metal's d and 0.7 for a metal's p."}, "notes": ["Our DFT code projects the states on free atoms' orbitals, made orthogonal by Löwdin's method, and our own script averages over energy, so counts and shares are approximate.", "A shell's centre is the mean energy of the middle 80% of its filled states, over all its element's atoms, and its marks are the means around their 10% and 90% points. Its count includes its share of the bonds, so a formally empty shell has one too.", "Energies are from the valence-band top, and states are counted down to −17 eV. A shell may have gaps between its marks, so its centre is a mean and needn't be a level. Weight in a distant band can pull a mark far out, and the centre too.", "The shares of the highest filled and the lowest empty state are means over any states that are degenerate with them. Those within 0.3 eV can differ, since a flatter band nearby can outweigh that state.", "These states are calculated without spin–orbit coupling, which would split Rb 4p and Sb 5p.", "The remaining notes are on the crystal's structure and ground state.", "Nearly all the compounds of Fr from which the hull is built are copies of like elements' compounds, so a missing competing phase is likelier than usual.", "Without spin–orbit coupling, a narrow gap in r²SCAN+rVV10 of a compound of Sb, Te, Hg or Tl can be too wide as well as too narrow.", "With spin–orbit coupling a gap in r²SCAN+rVV10 is usually too narrow, so it needn't be nearer the real one than the gap without."], "caution": "Some of these results are doubtful; see the notes after them.", "values": {"filled_shells": {"Rb 4p": {"electrons_per_atom": 6.0, "centre_eV": -12.28, "lower_mark_eV": -12.4, "upper_mark_eV": -12.2}, "Sb 5s": {"electrons_per_atom": 1.8, "centre_eV": -7.2, "lower_mark_eV": -7.3, "upper_mark_eV": -7.2}, "Sb 5p": {"electrons_per_atom": 4.8, "centre_eV": -0.39, "lower_mark_eV": -0.9, "upper_mark_eV": -0.1}}, "shares_within_0.3_eV_of_the_valence_band_top_percent": {"Sb 5p": 88, "the rest": 12}, "shares_within_0.3_eV_of_the_conduction_band_bottom_percent": {"Sb 5s": 24, "Sb 5p": 9, "the rest": 67}, "shares_of_the_highest_filled_state_percent": {"Sb 5p": 94, "the rest": 6}, "shares_of_the_lowest_empty_state_percent": {"Sb 5s": 27, "the rest": 73}}, "structure": {"cell": {"a": 8.884}, "sites": [["Fr", "4a", 0, 0, 0], ["Rb", "8c", 0.25, 0.25, 0.25], ["Sb", "4b", 0.5, 0.5, 0.5]], "relaxed_in": "r²SCAN+rVV10", "starting_structure": "a guess, made by putting other elements into another crystal's structure, with its cell estimated from like compounds, by learned potentials and a fit to DFT's volumes"}, "ground_state": {"method": "r²SCAN+rVV10", "program": "our DFT code", "energy_above_hull_meV_per_atom": 0, "magnetic_order": "none"}, "notes_on_the_results": {"notes": ["The highest energy at which Rb 4p holds most of the states is −12.10 eV, and the next band begins 2.75 eV above that.", "The rest of the states lies in shells that aren't named, such as most elements' outer s, or in no orbital, as between the atoms. At the conduction-band bottom it is so large that the named shells are a poor description. Most metals' empty p shells aren't projected on, so their neighbours' counts and shares take in part of that weight."]}, "run_times": {"this_property": ["Our DFT code, r²SCAN+rVV10 single point with density of states (4 atoms, 5×5×5 k-mesh, 11×11×11 k-mesh for the density of states): 24 s on 4 vCPUs (Intel Xeon)."]}}